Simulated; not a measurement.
{"formula": "Ba4HfIr3O12", "space_group": "R-3m", "property": "a calculation that gave no result", "of": {"calculation": "magnetocrystalline anisotropy", "settings": {"functional": "r2SCAN", "self-consistent": false}}, "method": {"name": "magnetocrystalline anisotropy, for the crystal as relaxed in r²SCAN", "program": "dft"}, "notes": ["The remaining notes are on the crystal's structure and ground state.", "Without a U, r²SCAN can turn an insulating oxide or halide with moments into a metal.", "r²SCAN can give a metal moments that are too large, or that the real one lacks, and can choose the wrong order."], "structure": {"cell": {"a": 5.809, "c": 28.84}, "sites": [["Ba", "6c", 0, 0, 0.1285], ["Ba", "6c", 0, 0, 0.2867], ["Hf", "3a", 0, 0, 0], ["Ir", "3b", 0, 0, 0.5], ["Ir", "6c", 0, 0, 0.4128], ["O", "18h", 0.1586, 0.8414, 0.4569], ["O", "18h", 0.1644, 0.8356, 0.626]], "relaxed_in": "r²SCAN", "starting_structure": "a guess, made by putting other elements into another crystal's structure, and relaxing or resizing it with learned potentials"}, "ground_state": {"method": "r²SCAN", "program": "dft", "energy_above_hull_meV_per_atom": 0, "magnetic_order": "ferromagnetic", "kind_of_order_is_decided_in_this_method": false}, "notes_on_the_results": {"notes": ["The anisotropy is not settled, since in r²SCAN the moments shrink to 0.08 μB or less, from 0.14 in the ground state.", "The remaining notes are on the crystal's structure and ground state.", "The ground state's Fermi level lies about 0.2 eV below a gap of about 0.3 eV, with 1 hole between them for every 20 atoms."]}, "run_times": {"this_calculation": ["r²SCAN single point with force-theorem magnetic anisotropy (20 atoms, 196 k-points, spin-polarised): 93 s on 16 vCPUs (AMD EPYC)."]}}